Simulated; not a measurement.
{"series": "The wires of RhSi (MnP type) along [001]", "what_changes": "the diameter, and with it the cross-section's shape and any surplus element", "about": "These values are gathered from the members' own records, and the series may have further members that aren't given here. A pair of members is compared in the methods that have both. The methods disagree on it if two put it in opposite orders, each by more than any stated margin, and it's otherwise too close to tell if one is within that margin. Signs are counted likewise. A percentage is null where the mean size is within the margin. Agreement between methods doesn't show that they're right.", "quantities": [{"quantity": "the ballistic conductance per area along [001], in 1/(fΩ m²)", "methods_and_checks": ["Plane-wave DFT in VASP, for perfect, free-standing cuts through the crystal, relaxed in r²SCAN in their shortest repeat, and scaled to each other method's lattice. PBEsol+SOC has spin–orbit coupling. Sizes are nominal. The ballistic conductance counts the open channels at 300 K, and isn't a resistivity. It hasn't been checked against measurements."], "members": [{"member": "0.47 nm, of Rh4Si4", "note": "An atom moved by 0.8 Å from the ideal cut, so this has partly rebuilt itself, and may no longer have the named faces or the crystal's packing. In r²SCAN, PBEsol, RPBE and PBEsol+SOC it has a gap, so only thermal carriers conduct, and their number is very unsure, as these functionals usually underestimate gaps. The work function is then counted from within that gap.", "r²SCAN": 0.0065, "PBEsol": 0.0151, "RPBE": 0.0116, "PBEsol+SOC": 0.0206}, {"member": "0.62 nm, of Rh7Si7", "r²SCAN": 0.265, "PBEsol": 0.276, "RPBE": 0.26, "PBEsol+SOC": 0.279}, {"member": "0.84 nm, of Rh13Si13", "note": "An atom moved by 1.2 Å from the ideal cut, so this has partly rebuilt itself, and may no longer have the named faces or the crystal's packing.", "r²SCAN": 0.583, "PBEsol": 0.571, "RPBE": 0.542, "PBEsol+SOC": 0.512}], "agreement": {"margin": 0.007, "all methods": {"on_each_member's_sign": {"agree": 2, "disagree": 0, "too_close_to_tell": 1}, "on_each_pair's_order": {"agree": 3, "disagree": 0}}, "PBEsol against r²SCAN": {"on_each_member's_sign": {"agree": 2, "disagree": 0, "too_close_to_tell": 1}, "on_each_pair's_order": {"agree": 3, "disagree": 0}, "mean_difference": 0.00253, "mean_absolute_difference_as_percent_of_the_mean_size": 3.7, "mean_absolute_difference_in_changes_between_members_as_percent_of_their_mean_size": 4.0}, "RPBE against r²SCAN": {"on_each_member's_sign": {"agree": 2, "disagree": 0, "too_close_to_tell": 1}, "on_each_pair's_order": {"agree": 3, "disagree": 0}, "mean_difference": -0.0136, "mean_absolute_difference_as_percent_of_the_mean_size": 6.0, "mean_absolute_difference_in_changes_between_members_as_percent_of_their_mean_size": 8.0}, "PBEsol+SOC against r²SCAN": {"on_each_member's_sign": {"agree": 2, "disagree": 0, "too_close_to_tell": 1}, "on_each_pair's_order": {"agree": 3, "disagree": 0}, "mean_difference": -0.0143, "mean_absolute_difference_as_percent_of_the_mean_size": 11.6, "mean_absolute_difference_in_changes_between_members_as_percent_of_their_mean_size": 14.8}}}, {"quantity": "the excess energy over the bulk and any surplus element, for the nominal surface, in J/m²", "methods_and_checks": ["Plane-wave DFT in VASP, for perfect, free-standing cuts through the crystal, relaxed in r²SCAN in their shortest repeat, and scaled to each other method's lattice. PBEsol+SOC has spin–orbit coupling. Sizes are nominal. The ballistic conductance counts the open channels at 300 K, and isn't a resistivity. It hasn't been checked against measurements."], "members": [{"member": "0.47 nm, of Rh4Si4", "note": "An atom moved by 0.8 Å from the ideal cut, so this has partly rebuilt itself, and may no longer have the named faces or the crystal's packing. In r²SCAN, PBEsol, RPBE and PBEsol+SOC it has a gap, so only thermal carriers conduct, and their number is very unsure, as these functionals usually underestimate gaps. The work function is then counted from within that gap.", "r²SCAN": 2.13, "PBEsol": 2.32, "RPBE": 1.71}, {"member": "0.62 nm, of Rh7Si7", "r²SCAN": 2.19, "PBEsol": 2.37, "RPBE": 1.77}, {"member": "0.84 nm, of Rh13Si13", "note": "An atom moved by 1.2 Å from the ideal cut, so this has partly rebuilt itself, and may no longer have the named faces or the crystal's packing.", "r²SCAN": 2.17, "PBEsol": 2.32, "RPBE": 1.75}], "agreement": {"margin": 0.03, "all methods": {"on_each_member's_sign": {"agree": 3, "disagree": 0}, "on_each_pair's_order": {"agree": 1, "disagree": 0, "too_close_to_tell": 2}}, "PBEsol against r²SCAN": {"on_each_member's_sign": {"agree": 3, "disagree": 0}, "on_each_pair's_order": {"agree": 1, "disagree": 0, "too_close_to_tell": 2}, "mean_difference": 0.173, "mean_absolute_difference_as_percent_of_the_mean_size": 8.0, "mean_absolute_difference_in_changes_between_members_as_percent_of_their_mean_size": 66.7}, "RPBE against r²SCAN": {"on_each_member's_sign": {"agree": 3, "disagree": 0}, "on_each_pair's_order": {"agree": 2, "disagree": 0, "too_close_to_tell": 1}, "mean_difference": -0.42, "mean_absolute_difference_as_percent_of_the_mean_size": 19.4, "mean_absolute_difference_in_changes_between_members_as_percent_of_their_mean_size": 0.0}}}]}